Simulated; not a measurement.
{"material": "Cmcm ZrSi(001) on F-43m GaN(110)", "family": "metals on semiconductors and insulators", "design": {"substrate": "GaN F-43m", "film": "ZrSi", "fit": 1}, "method": "One abrupt interface between two stoichiometric slabs in vacuum, at 0 K, with the film strained to the substrate. Indices are on the axes of each space group's standard setting. Each crystal was relaxed beforehand in r²SCAN+rVV10 in VASP. The learned potential PET-MAD ranked its faces and endings, and with D3 chose the arrangement, and but for magnetic metals and some other magnets set the film's thinning and inner displacements and each slab's far face, which DFT holds as they are. r²SCAN+rVV10 in our DFT code (PAW, 480 eV, dipole correction) relaxed up to 6 Å on each side of the interface, and the same atoms of each slab alone, for up to three pairs of endings. The values are those of the pair with the highest work of separation less the cost of its two cuts, which is the potential's less what the bare slabs gain in DFT. Band edges are those of the unstrained bulk crystals in HSE06, plus any spin–orbit shift from r²SCAN in VASP, lined up by the atoms' potentials in each slab's middle, and followed to the interface along any field there.", "check_against_measurements": {"summary": "The barriers were compared with published measurements on 249 pairs, whatever face was measured and with a pair's two barriers related by its measured gap, and were 0.45 eV off for electrons and 0.53 for holes (root mean square), with the largest misses on wide gaps. Their differences between two substrates under one metal beat predicting none, though for electrons only narrowly without the gaps of over 5 eV, but those between two metals on one substrate didn't: they were 0.44 eV off against 0.38, though 70% of those measured at 0.2 eV or more had the right sign. The works were compared with those of 62 pairs, mostly from liquid drops on ceramics or glass and then raised by 28% (the median by which the solid metals' calculated surface energies exceed their liquids' measured surface tensions), and were 0.76 J/m² too high on average, most of all on nitrides, SiC and diamond, and their differences were worse than predicting none (1.04 against 0.54 J/m²). The dipole is unchecked. Where two metals' barriers were calculated to differ by 0.65 eV or more, the measured difference was typically a third of that, so a ranking of metals is the calculation's, and may not hold in real contacts. The 25 electron barriers that were calculated at 0.6 eV or less, with 1.5 eV or more for holes, were 0.5 eV too low on average. About a fifth of the library was added after this comparison: most of its magnets, ordered alloys and semimetals, every crystal of over 24 atoms, and those with Pr, Nd or a noble gas. Eleven electron barriers with those metals, seven of them Cr's, were then 0.77 eV off, or 0.43 without Cr on BN, which was 2.2 eV too low. Three more were stopped unfinished.", "properties": {"electron barrier": {"bar": "missed, with an error in a change of substrate of 0.63 eV, against a bar of 0.40 and 1.31 for predicting no change", "least_change_taken_as_resolved": "0.65 eV"}, "hole barrier": {"bar": "missed, with an error in a change of substrate of 0.80 eV, against a bar of 0.40 and 1.71 for predicting no change", "least_change_taken_as_resolved": "0.8 eV"}}, "failed": {"a barrier's change between two metals on one substrate": "an error of 0.44 eV, against a bar of 0.40 and 0.38 for predicting no change", "work of separation": "an error in a change of 1.04 J/m², against a bar of 0.45 and 0.54 for predicting no change"}}, "known_limit": "Against measurements of liquid metals on crystals with a gap, this method's works of separation did worse than predicting no change. They are those of ideal, clean faces, and can be many times the measured ones, above all on diamond, SiC and nitrides. Our DFT code often warns that a k-mesh, which is shifted off Γ, lacks the crystal's symmetry. For 107 bulk crystals with that warning, the HSE06 gaps were within 0.1 eV of VASP's. Its effect on the slabs is untested.", "warnings": ["Nothing tests how far the two crystals would react in time, or whether this interface could be grown. Other faces, endings or oxygen contents can give very different values."], "substrate": {"formula": "GaN", "space_group": "F-43m", "lattice_lengths_A": [4.497, 4.497, 4.497], "face": "(110)", "cells_in_the_ending": 1, "outer_planes_before_relaxing": "GaN, GaN at 1.6 Å", "on_the_relaxed_bare_face": "each element's outermost atom lies at a depth of 0.0 Å for N and 0.2 Å for Ga", "hse06_gap_eV": 3.0, "r2scan_rvv10_gap_without_spin_orbit_coupling_eV": 2.14, "spin_orbit_coupling_included": true, "bare_ionisation_energy_eV": 6.66, "bare_electron_affinity_eV": 3.66}, "film": {"formula": "ZrSi", "space_group": "Cmcm", "lattice_lengths_A": [3.763, 9.933, 3.751], "face": "(001)", "cells_in_the_ending": 1, "outer_planes_before_relaxing": "ZrSi, ZrSi at 1.9 Å", "on_the_relaxed_bare_face": "each element's outermost atom lies at a depth of 0.0 Å for Si and 0.2 Å for Zr", "note": "The lattice lengths are the unstrained crystal's, and the bare levels the strained film's.", "bare_work_function_eV": 3.64}, "fit": "3 cells of ZrSi(001) on 4 of GaN(110), with [110] along [1-1-2], in 57.2 Å² and 138 atoms; the film is strained by +4.5% and −2.4% in the plane and +0.4% along its normal", "values": {"electron_barrier_eV": 0.96, "hole_barrier_eV": 2.05, "work_of_separation_J_per_m2": 2.18, "shortest_distance_across_A": 1.88, "interface_dipole_eV": -0.98}, "standard_errors": {}, "definitions": {"electron_barrier_eV": "The substrate's conduction edge less the Fermi level.", "hole_barrier_eV": "The Fermi level less the substrate's valence edge.", "work_of_separation_J_per_m2": "The energy to part the interface into two relaxed slabs, with the film still strained.", "shortest_distance_across_A": "The shortest distance between an atom of the substrate and one of the film.", "interface_dipole_eV": "How far joining raises the film's levels against the substrate's, from where a common vacuum level puts them."}, "search": ["the learned potential PET-MAD, with D3's dispersion, relaxed 32 placings, and has a work of separation of 2.43 J/m² for this one", "GaN ends, before relaxing and in one cell of its face, in GaN, GaN at 1.6 Å", "ZrSi ends, before relaxing and in one cell of its face, in ZrSi, ZrSi at 1.9 Å"], "other_endings": [], "bonding": "shortest distance across 1.88 Å (Si–N, the film's atom first); contacts within 1.17 times their covalent radii and 0.7 Å of both atoms' shortest: Si–N 1.7 per nm² at 1.88 Å, Zr–N 5.2 per nm² at 2.18–2.31 Å, Si–Ga 5.2 per nm² at 2.46–2.68 Å, Zr–Ga 7.0 per nm² at 2.63–2.96 Å", "structure": {"cell_A": [[3.18, 4.497, 0.0], [-9.539, 4.497, 0.0], [0.0, 0.0, 44.8]], "symbols": "Ga N Ga N Ga N Ga N Ga N Ga N Ga N Ga N Ga N Ga N Ga N Ga N Ga N Ga N Ga N Ga N Ga N Ga N Ga N Ga N Ga N Ga N Ga N Ga N Ga N Ga N Ga N Ga N Ga N Ga N Ga N Ga N Ga N Ga N Ga N Ga N Ga N Ga N Ga N Ga N Ga N Ga N Ga N Ga N Ga N Ga N Ga N Ga N Zr Si Zr Si Zr Si Zr Si Zr Si Zr Si Zr Si Zr Si Zr Si Zr Si Zr Si Zr Si Zr Si Zr Si Zr Si Zr Si Zr Si Zr Si Zr Si Zr Si Zr Si", "substrate_atoms": 96, "positions_from_the_learned_potential_A": [[-4.77, 6.96, 7.22], [-6.36, 3.36, 6.99], [-6.36, 4.51, 8.55], [-4.77, 5.61, 8.59], [-4.77, 6.75, 10.2], [-6.36, 7.88, 10.18], [-6.36, 4.5, 11.77], [-4.77, 5.62, 11.77], [-4.77, 6.74, 13.36], [-6.36, 7.87, 13.36], [-3.18, 4.5, 14.95], [-4.77, 5.62, 14.95], [-4.77, 6.74, 16.54], [-6.36, 3.37, 16.54], [-6.36, 4.5, 18.13], [-4.77, 5.62, 18.13], [-4.77, 6.75, 19.69], [-6.37, 7.86, 19.71], [-6.37, 4.52, 21.24], [-4.76, 5.6, 21.27], [-4.77, 6.71, 22.84], [-6.37, 7.8, 22.83], [-6.36, 4.41, 24.36], [-4.8, 5.65, 24.46], [-4.77, 2.47, 7.22], [-3.18, 3.36, 6.99], [-3.18, 4.51, 8.55], [-1.59, 5.61, 8.59], [-4.77, 2.26, 10.2], [-6.36, 3.38, 10.18], [-3.18, 4.5, 11.77], [-1.59, 5.62, 11.77], [-4.77, 2.25, 13.36], [-6.36, 3.37, 13.36], [-0.0, 4.5, 14.95], [-1.59, 5.62, 14.95], [-4.77, 2.25, 16.54], [-3.18, 3.37, 16.54], [-3.18, 4.5, 18.13], [-1.59, 5.62, 18.13], [-4.76, 2.26, 19.69], [-6.36, 3.36, 19.7], [-3.13, 4.53, 21.3], [-1.56, 5.66, 21.29], [-4.71, 2.37, 22.81], [-6.38, 3.37, 22.8], [-3.06, 4.71, 24.54], [-1.49, 5.88, 24.41], [1.59, 2.47, 7.22], [-6.36, 7.86, 6.99], [0.0, 0.02, 8.55], [-7.95, 5.61, 8.59], [1.59, 2.26, 10.2], [0.0, 3.38, 10.18], [0.0, 0.0, 11.77], [-7.95, 5.62, 11.77], [1.59, 2.25, 13.36], [0.0, 3.37, 13.36], [-6.36, 4.5, 14.95], [-7.95, 5.62, 14.95], [1.59, 2.25, 16.54], [-6.36, 7.87, 16.54], [0.0, 0.0, 18.13], [-7.95, 5.62, 18.13], [1.58, 2.25, 19.7], [-0.01, 3.36, 19.72], [3.16, 4.49, 21.28], [-7.97, 5.61, 21.3], [1.56, 2.22, 22.89], [-0.04, 3.31, 22.88], [-6.3, 8.75, 24.48], [-8.0, 5.55, 24.47], [-1.59, 2.47, 7.22], [0.0, 3.36, 6.99], [0.0, 4.51, 8.55], [-1.59, 1.12, 8.59], [-1.59, 2.26, 10.2], [-3.18, 3.38, 10.18], [0.0, 4.5, 11.77], [-1.59, 1.12, 11.77], [-1.59, 2.25, 13.36], [-3.18, 3.37, 13.36], [-0.0, 0.0, 14.95], [-1.59, 1.12, 14.95], [-1.59, 2.25, 16.54], [-0.0, 3.37, 16.54], [0.0, 4.5, 18.13], [-1.59, 1.12, 18.13], [-1.6, 2.23, 19.73], [-3.16, 3.38, 19.73], [-0.02, 4.48, 21.29], [-1.61, 1.11, 21.36], [-1.62, 2.18, 23.0], [-3.11, 3.47, 22.95], [-0.12, 4.48, 24.36], [-1.65, 0.97, 24.62], [-3.47, 2.88, 37.6], [-0.96, 4.66, 37.81], [-0.67, 2.61, 35.91], [0.16, 5.45, 35.84], [-3.46, 2.89, 33.98], [-1.13, 4.53, 33.99], [-0.67, 2.61, 32.12], [0.16, 5.45, 32.12], [-3.49, 2.88, 30.26], [-1.16, 4.51, 30.25], [-0.64, 2.52, 28.44], [0.1, 5.43, 28.42], [-3.72, 2.36, 26.22], [-1.38, 4.13, 26.51], [1.83, 4.38, 37.6], [1.16, 1.66, 37.81], [-8.09, 4.11, 35.91], [-7.26, 6.94, 35.84], [1.84, 4.39, 33.98], [0.99, 1.54, 33.99], [-8.09, 4.11, 32.12], [-7.26, 6.95, 32.12], [1.83, 4.38, 30.26], [1.02, 1.54, 30.28], [-8.09, 4.2, 28.34], [-7.24, 6.97, 28.4], [1.65, 4.42, 26.59], [-8.32, 6.17, 26.2], [-5.59, 5.88, 37.6], [-6.26, 3.16, 37.81], [-2.79, 5.61, 35.91], [-5.14, 3.95, 35.84], [-5.58, 5.89, 33.98], [-6.43, 3.03, 33.99], [-2.79, 5.6, 32.12], [-5.14, 3.95, 32.12], [-5.58, 5.89, 30.24], [-6.42, 3.06, 30.22], [-2.79, 5.6, 28.33], [-5.08, 3.97, 28.29], [-5.51, 6.04, 26.47], [-6.39, 3.18, 26.5]], "relaxed_positions_A": [[-4.77, 6.96, 7.22], [-6.36, 3.36, 6.99], [-6.36, 4.51, 8.55], [-4.77, 5.61, 8.59], [-4.77, 6.75, 10.2], [-6.36, 7.88, 10.18], [-6.36, 4.5, 11.77], [-4.77, 5.62, 11.77], [-4.77, 6.74, 13.36], [-6.36, 7.87, 13.36], [-3.18, 4.5, 14.95], [-4.77, 5.62, 14.95], [-4.77, 6.74, 16.54], [-6.36, 3.37, 16.54], [-6.36, 4.5, 18.13], [-4.77, 5.62, 18.13], [-4.77, 6.75, 19.7], [-6.37, 7.87, 19.71], [-6.38, 4.52, 21.25], [-4.76, 5.6, 21.26], [-4.77, 6.7, 22.85], [-6.37, 7.8, 22.83], [-6.36, 4.38, 24.39], [-4.82, 5.63, 24.45], [-4.77, 2.47, 7.22], [-3.18, 3.36, 6.99], [-3.18, 4.51, 8.55], [-1.59, 5.61, 8.59], [-4.77, 2.26, 10.2], [-6.36, 3.38, 10.18], [-3.18, 4.5, 11.77], [-1.59, 5.62, 11.77], [-4.77, 2.25, 13.36], [-6.36, 3.37, 13.36], [0.0, 4.5, 14.95], [-1.59, 5.62, 14.95], [-4.77, 2.25, 16.54], [-3.18, 3.37, 16.54], [-3.18, 4.5, 18.13], [-1.59, 5.62, 18.13], [-4.76, 2.26, 19.7], [-6.36, 3.37, 19.69], [-3.13, 4.52, 21.3], [-1.56, 5.66, 21.28], [-4.71, 2.37, 22.81], [-6.39, 3.36, 22.8], [-3.06, 4.69, 24.54], [-1.5, 5.89, 24.4], [1.59, 2.47, 7.22], [-6.36, 7.86, 6.99], [0.0, 0.02, 8.55], [-7.95, 5.61, 8.59], [1.59, 2.26, 10.2], [0.0, 3.38, 10.18], [0.0, 0.0, 11.77], [-7.95, 5.62, 11.77], [1.59, 2.25, 13.36], [0.0, 3.37, 13.36], [-6.36, 4.5, 14.95], [-7.95, 5.62, 14.95], [1.59, 2.25, 16.54], [-6.36, 7.87, 16.54], [0.0, 0.0, 18.13], [-7.95, 5.62, 18.13], [1.58, 2.25, 19.72], [-0.01, 3.36, 19.72], [3.16, 4.49, 21.3], [-7.97, 5.62, 21.31], [1.56, 2.21, 22.94], [-0.03, 3.31, 22.91], [-6.29, 8.72, 24.5], [-7.99, 5.54, 24.52], [-1.59, 2.47, 7.22], [0.0, 3.36, 6.99], [0.0, 4.51, 8.55], [-1.59, 1.12, 8.59], [-1.59, 2.26, 10.2], [-3.18, 3.38, 10.18], [0.0, 4.5, 11.77], [-1.59, 1.12, 11.77], [-1.59, 2.25, 13.36], [-3.18, 3.37, 13.36], [0.0, 0.0, 14.95], [-1.59, 1.12, 14.95], [-1.59, 2.25, 16.54], [0.0, 3.37, 16.54], [0.0, 4.5, 18.13], [-1.59, 1.12, 18.13], [-1.6, 2.23, 19.75], [-3.16, 3.38, 19.71], [-0.01, 4.48, 21.32], [-1.61, 1.11, 21.36], [-1.61, 2.18, 23.02], [-3.11, 3.46, 22.91], [-0.12, 4.51, 24.4], [-1.62, 0.99, 24.61], [-3.46, 2.87, 37.63], [-0.95, 4.65, 37.84], [-0.66, 2.6, 35.94], [0.17, 5.44, 35.87], [-3.45, 2.88, 34.01], [-1.12, 4.52, 34.02], [-0.66, 2.6, 32.15], [0.17, 5.44, 32.15], [-3.51, 2.84, 30.26], [-1.16, 4.48, 30.27], [-0.64, 2.49, 28.45], [0.1, 5.39, 28.41], [-3.7, 2.36, 26.25], [-1.36, 4.11, 26.52], [1.84, 4.37, 37.63], [1.17, 1.65, 37.84], [-8.08, 4.1, 35.94], [-7.25, 6.93, 35.87], [1.85, 4.38, 34.01], [1.0, 1.53, 34.02], [-8.08, 4.1, 32.15], [-7.25, 6.94, 32.15], [1.83, 4.38, 30.3], [1.03, 1.53, 30.3], [-8.07, 4.2, 28.38], [-7.23, 6.97, 28.42], [1.68, 4.4, 26.61], [-8.31, 6.17, 26.26], [-5.58, 5.87, 37.63], [-6.25, 3.15, 37.84], [-2.78, 5.6, 35.94], [-5.13, 3.94, 35.87], [-5.57, 5.88, 34.01], [-6.42, 3.02, 34.02], [-2.78, 5.59, 32.15], [-5.13, 3.94, 32.15], [-5.58, 5.87, 30.27], [-6.41, 3.04, 30.24], [-2.79, 5.6, 28.36], [-5.06, 3.97, 28.29], [-5.52, 6.05, 26.46], [-6.39, 3.15, 26.52]], "largest_force_eV_per_A": 0.053}, "run_times": ["structure search with the learned potential PET-MAD and D3 (138 atoms): 468 s on 16 vCPUs (AMD EPYC).", "r²SCAN+rVV10 potentials and edges of a bulk crystal in our DFT code (2 atoms): 6 s on 16 vCPUs (AMD EPYC).", "HSE06 band edges of a bulk crystal in our DFT code (2 atoms): 4 s on 16 vCPUs (AMD EPYC).", "r²SCAN+rVV10 relaxation of a slab in our DFT code, 3 runs (42 to 138 atoms): 49 to 631 s each on 16 vCPUs (AMD EPYC, Intel Xeon).", "r²SCAN+rVV10 single point of a slab in our DFT code, 3 runs (42 to 138 atoms): 36 to 268 s each on 16 vCPUs (AMD EPYC, Intel Xeon)."]}